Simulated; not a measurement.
{"material": "P6₃/mmc NbSe₂(0001) on P-4m2 InGaP₂(100) [zincblende (110)]", "family": "metals on semiconductors and insulators", "design": {"substrate": "InGaP2", "film": "NbSe2", "fit": 1}, "method": "One abrupt interface between two stoichiometric slabs in vacuum, at 0 K, with the film strained to the substrate. Indices are on the axes of each space group's standard setting. Each crystal was relaxed beforehand in r²SCAN+rVV10 in VASP. The learned potential PET-MAD ranked its faces and endings, and with D3 chose the arrangement, and but for magnetic metals and some other magnets set the film's thinning and inner displacements and each slab's far face, which DFT holds as they are. r²SCAN+rVV10 in our DFT code (PAW, 480 eV, dipole correction) relaxed up to 6 Å on each side of the interface, and the same atoms of each slab alone, for up to three pairs of endings. The values are those of the pair with the highest work of separation less the cost of its two cuts, which is the potential's less what the bare slabs gain in DFT. Band edges are those of the unstrained bulk crystals in HSE06, plus any spin–orbit shift from r²SCAN in VASP, lined up by the atoms' potentials in each slab's middle, and followed to the interface along any field there.", "check_against_measurements": {"summary": "The barriers were compared with published measurements on 249 pairs, whatever face was measured and with a pair's two barriers related by its measured gap, and were 0.45 eV off for electrons and 0.53 for holes (root mean square), with the largest misses on wide gaps. Their differences between two substrates under one metal beat predicting none, though for electrons only narrowly without the gaps of over 5 eV, but those between two metals on one substrate didn't: they were 0.44 eV off against 0.38, though 70% of those measured at 0.2 eV or more had the right sign. The works were compared with those of 62 pairs, mostly from liquid drops on ceramics or glass and then raised by 28% (the median by which the solid metals' calculated surface energies exceed their liquids' measured surface tensions), and were 0.76 J/m² too high on average, most of all on nitrides, SiC and diamond, and their differences were worse than predicting none (1.04 against 0.54 J/m²). The dipole is unchecked. Where two metals' barriers were calculated to differ by 0.65 eV or more, the measured difference was typically a third of that, so a ranking of metals is the calculation's, and may not hold in real contacts. The 25 electron barriers that were calculated at 0.6 eV or less, with 1.5 eV or more for holes, were 0.5 eV too low on average. About a fifth of the library was added after this comparison: most of its magnets, ordered alloys and semimetals, every crystal of over 24 atoms, and those with Pr, Nd or a noble gas. Eleven electron barriers with those metals, seven of them Cr's, were then 0.77 eV off, or 0.43 without Cr on BN, which was 2.2 eV too low. Three more were stopped unfinished.", "properties": {"electron barrier": {"bar": "missed, with an error in a change of substrate of 0.63 eV, against a bar of 0.40 and 1.31 for predicting no change", "least_change_taken_as_resolved": "0.65 eV"}, "hole barrier": {"bar": "missed, with an error in a change of substrate of 0.80 eV, against a bar of 0.40 and 1.71 for predicting no change", "least_change_taken_as_resolved": "0.8 eV"}}, "failed": {"a barrier's change between two metals on one substrate": "an error of 0.44 eV, against a bar of 0.40 and 0.38 for predicting no change", "work of separation": "an error in a change of 1.04 J/m², against a bar of 0.45 and 0.54 for predicting no change"}}, "known_limit": "Against measurements of liquid metals on crystals with a gap, this method's works of separation did worse than predicting no change. They are those of ideal, clean faces, and can be many times the measured ones, above all on diamond, SiC and nitrides.", "warnings": ["Under this face, InGaP₂'s ordered cell has planes with unlike shares of In and Ga, where a random alloy's are alike. So its bare levels and the values belong to this ordering and ending, and needn't be the alloy's.", "InGaP₂ is a small ordered cell, which stands for a crystal whose mixed atoms are usually disordered. Its gap and band edges may differ from a random one's by a few tenths of an eV.", "Nothing tests how far the two crystals would react in time, or whether this interface could be grown. Other faces, endings or oxygen contents can give very different values."], "substrate": {"formula": "InGaP2", "space_group": "P-4m2", "lattice_lengths_A": [3.985, 3.985, 5.709], "face": "(100)", "cells_in_the_ending": 1, "outer_planes_before_relaxing": "InP, GaP at 2.0 Å", "on_the_relaxed_bare_face": "each element's outermost atom lies at a depth of 0.0 Å for P, 0.6 Å for In and 2.1 Å for Ga", "hse06_gap_eV": 1.78, "r2scan_rvv10_gap_without_spin_orbit_coupling_eV": 1.39, "spin_orbit_coupling_included": true, "bare_ionisation_energy_eV": 5.42, "bare_electron_affinity_eV": 3.64}, "film": {"formula": "NbSe2", "space_group": "P6_3/mmc", "lattice_lengths_A": [3.467, 3.467, 12.687], "face": "(0001)", "cells_in_the_ending": 1, "outer_planes_before_relaxing": "Se, Nb at 1.7 Å", "on_the_relaxed_bare_face": "each element's outermost atom lies at a depth of 0.0 Å for Se and 1.7 Å for Nb", "note": "The lattice lengths are the unstrained crystal's, and the bare levels the strained film's.", "bare_work_function_eV": 5.68}, "fit": "12 cells of NbSe₂(0001) on 5 of InGaP₂(100), with [1-100] along [001], in 113.7 Å² and 192 atoms; the film is strained by −4.2% and −4.9% in the plane and +2.8% along its normal", "values": {"electron_barrier_eV": 1.27, "hole_barrier_eV": 0.51, "work_of_separation_J_per_m2": 0.46, "shortest_distance_across_A": 2.72, "interface_dipole_eV": 0.77}, "standard_errors": {}, "definitions": {"electron_barrier_eV": "The substrate's conduction edge less the Fermi level.", "hole_barrier_eV": "The Fermi level less the substrate's valence edge.", "work_of_separation_J_per_m2": "The energy to part the interface into two relaxed slabs, with the film still strained.", "shortest_distance_across_A": "The shortest distance between an atom of the substrate and one of the film.", "interface_dipole_eV": "How far joining raises the film's levels against the substrate's, from where a common vacuum level puts them."}, "search": ["the learned potential PET-MAD, with D3's dispersion, relaxed 32 placings of 2 pairs of endings, and has a work of separation of 0.53 J/m² for this one", "InGaP₂ ends, before relaxing and in one cell of its face, in InP, GaP at 2.0 Å", "NbSe₂ ends, before relaxing and in one cell of its face, in Se, Nb at 1.7 Å", "InGaP₂'s indices are on its ordered cell's axes, and its (100) is the (110) face of its parent zincblende"], "other_endings": ["in the same DFT with InGaP₂ ending in GaP, InP at 2.0 Å, which ranks 0.15 J/m² behind: electron barrier 0.67 eV, hole barrier 1.11 eV, dipole +1.03 eV and work of separation 0.31 J/m², with a bare ionisation energy of 5.76 eV for InGaP₂ and Se–P nearest across (its joined cell's furthest atom, of Ga, moved 0.61 Å)"], "bonding": "shortest distance across 2.72 Å (Se–In, the film's atom first); contacts within 1.17 times their covalent radii and 0.7 Å of both atoms' shortest: Se–In 2.6 per nm² at 2.72–2.80 Å", "structure": {"cell_A": [[0.0, 5.709, 0.0], [-19.923, 0.0, 0.0], [0.0, 0.0, 48.0]], "symbols": "Ga P In P Ga P In P Ga P In P Ga P In P Ga P In P Ga P In P Ga P In P Ga P In P Ga P In P Ga P In P Ga P In P Ga P In P Ga P In P Ga P In P Ga P In P Ga P In P Ga P In P Ga P In P Ga P In P Ga P In P Ga P In P Ga P In P Ga P In P Ga P In P Ga P In P Ga P In P Ga P In P Ga P In P Ga P In P Ga P In P Se Nb Se Se Nb Se Se Nb Se Se Nb Se Se Nb Se Se Nb Se Se Nb Se Se Nb Se Se Nb Se Se Nb Se Se Nb Se Se Nb Se Se Nb Se Se Nb Se Se Nb Se Se Nb Se Se Nb Se Se Nb Se Se Nb Se Se Nb Se Se Nb Se Se Nb Se Se Nb Se Se Nb Se", "substrate_atoms": 120, "positions_from_the_learned_potential_A": [[-13.95, 2.5, 7.31], [-15.94, 1.45, 6.61], [-15.94, 0.02, 8.75], [-13.95, 4.18, 8.92], [-13.94, 2.84, 10.9], [-15.94, 1.52, 10.83], [-15.94, 0.0, 12.85], [-13.95, 4.16, 12.85], [-13.95, 2.85, 14.85], [-15.94, 1.55, 14.85], [-15.94, 0.0, 16.84], [-13.95, 4.16, 16.84], [-13.95, 2.85, 18.83], [-15.94, 1.55, 18.83], [-15.94, 0.0, 20.82], [-13.95, 4.16, 20.82], [-13.95, 2.85, 22.82], [-15.94, 1.55, 22.82], [-15.94, 0.01, 24.84], [-13.95, 4.16, 24.77], [-13.94, 2.86, 26.77], [-15.94, 1.56, 26.85], [-15.94, 5.49, 28.66], [-13.95, 4.02, 28.78], [-9.97, 2.5, 7.31], [-11.96, 1.45, 6.61], [-11.95, 0.02, 8.75], [-9.96, 4.18, 8.92], [-9.96, 2.84, 10.9], [-11.95, 1.52, 10.83], [-11.95, 0.0, 12.85], [-9.96, 4.16, 12.85], [-9.96, 2.85, 14.85], [-11.95, 1.55, 14.85], [-11.95, 0.0, 16.84], [-9.96, 4.16, 16.84], [-9.96, 2.85, 18.83], [-11.95, 1.55, 18.83], [-11.95, 0.0, 20.82], [-9.96, 4.16, 20.82], [-9.96, 2.85, 22.82], [-11.95, 1.55, 22.82], [-11.95, 0.0, 24.83], [-9.96, 4.16, 24.77], [-9.97, 2.86, 26.77], [-11.95, 1.55, 26.84], [-11.96, 5.49, 28.65], [-9.96, 4.03, 28.78], [-5.98, 2.5, 7.31], [-7.97, 1.45, 6.61], [-7.97, 0.02, 8.75], [-5.98, 4.18, 8.92], [-5.97, 2.84, 10.9], [-7.97, 1.52, 10.83], [-7.97, 0.0, 12.85], [-5.98, 4.16, 12.85], [-5.98, 2.85, 14.85], [-7.97, 1.55, 14.85], [-7.97, 0.0, 16.84], [-5.98, 4.16, 16.84], [-5.98, 2.85, 18.83], [-7.97, 1.55, 18.83], [-7.97, 0.0, 20.82], [-5.98, 4.16, 20.82], [-5.98, 2.85, 22.82], [-7.97, 1.55, 22.82], [-7.97, 0.01, 24.84], [-5.98, 4.16, 24.78], [-5.99, 2.89, 26.8], [-7.97, 1.56, 26.85], [-7.98, 5.49, 28.66], [-5.98, 4.03, 28.84], [-2.0, 2.5, 7.31], [-3.99, 1.45, 6.61], [-3.98, 0.02, 8.75], [-1.99, 4.18, 8.92], [-1.99, 2.84, 10.9], [-3.98, 1.52, 10.83], [-3.98, 0.0, 12.85], [-1.99, 4.16, 12.85], [-1.99, 2.85, 14.85], [-3.98, 1.55, 14.85], [-3.98, 0.0, 16.84], [-1.99, 4.16, 16.84], [-1.99, 2.85, 18.83], [-3.98, 1.55, 18.83], [-3.98, 0.0, 20.82], [-1.99, 4.16, 20.82], [-1.99, 2.85, 22.82], [-3.98, 1.55, 22.82], [-3.98, 0.02, 24.84], [-1.99, 4.16, 24.79], [-1.99, 2.92, 26.82], [-3.99, 1.59, 26.84], [-4.0, 5.48, 28.58], [-2.0, 4.05, 28.88], [-17.93, 2.5, 7.31], [-0.0, 1.45, 6.61], [-19.92, 0.02, 8.75], [-17.93, 4.18, 8.92], [-17.93, 2.84, 10.9], [-19.92, 1.52, 10.83], [0.0, 0.0, 12.85], [-17.93, 4.16, 12.85], [-17.93, 2.85, 14.85], [0.0, 1.55, 14.85], [0.0, 0.0, 16.84], [-17.93, 4.16, 16.84], [-17.93, 2.85, 18.83], [0.0, 1.55, 18.83], [0.0, 0.0, 20.82], [-17.93, 4.16, 20.82], [-17.93, 2.85, 22.82], [0.0, 1.55, 22.82], [-0.0, 0.02, 24.84], [-17.94, 4.16, 24.78], [-17.92, 2.9, 26.8], [-0.0, 1.6, 26.84], [-19.92, 5.48, 28.58], [-17.94, 4.03, 28.84], [-18.57, 4.08, 41.39], [-18.56, 2.17, 39.66], [-18.56, 4.08, 37.95], [-0.29, 3.15, 35.03], [-18.57, 2.2, 33.3], [-0.3, 3.15, 31.59], [-1.96, 4.08, 41.39], [-1.96, 2.17, 39.66], [-1.96, 4.08, 37.95], [-3.62, 3.15, 35.03], [-1.96, 2.22, 33.32], [-3.6, 3.14, 31.58], [-0.3, 1.22, 41.39], [-0.3, 5.03, 39.66], [-0.3, 1.23, 37.95], [-1.96, 0.29, 35.01], [-0.3, 5.04, 33.29], [-1.95, 0.32, 31.58], [-5.28, 4.08, 41.39], [-5.28, 2.17, 39.66], [-5.28, 4.08, 37.95], [-6.95, 3.14, 34.99], [-5.26, 2.2, 33.29], [-6.91, 3.11, 31.57], [-3.62, 1.22, 41.39], [-3.62, 5.03, 39.66], [-3.62, 1.23, 37.95], [-5.28, 0.27, 34.98], [-3.6, 5.04, 33.29], [-5.22, 0.31, 31.53], [-8.6, 4.08, 41.39], [-8.6, 2.17, 39.66], [-8.6, 4.08, 37.95], [-10.26, 3.13, 34.96], [-8.59, 2.18, 33.26], [-10.25, 3.09, 31.55], [-6.94, 1.22, 41.39], [-6.94, 5.03, 39.66], [-6.94, 1.23, 37.95], [-8.6, 0.25, 34.94], [-6.91, 5.03, 33.23], [-8.55, 0.28, 31.49], [-11.92, 4.08, 41.39], [-11.92, 2.17, 39.66], [-11.92, 4.08, 37.95], [-13.57, 3.13, 34.96], [-11.92, 2.17, 33.25], [-13.6, 3.09, 31.56], [-10.26, 1.22, 41.39], [-10.26, 5.03, 39.66], [-10.26, 1.23, 37.95], [-11.92, 0.24, 34.92], [-10.24, 5.01, 33.19], [-11.92, 0.27, 31.48], [-15.24, 4.08, 41.39], [-15.24, 2.17, 39.66], [-15.24, 4.08, 37.95], [-16.89, 3.14, 34.99], [-15.25, 2.17, 33.27], [-16.92, 3.11, 31.57], [-13.58, 1.22, 41.39], [-13.58, 5.03, 39.66], [-13.58, 1.23, 37.95], [-15.23, 0.25, 34.95], [-13.59, 5.01, 33.19], [-15.29, 0.28, 31.49], [-16.9, 1.22, 41.39], [-16.9, 5.03, 39.66], [-16.9, 1.23, 37.95], [-18.55, 0.28, 34.99], [-16.93, 5.03, 33.24], [-18.61, 0.31, 31.54]], "relaxed_positions_A": [[-13.95, 2.5, 7.31], [-15.94, 1.45, 6.61], [-15.94, 0.02, 8.75], [-13.95, 4.18, 8.92], [-13.94, 2.84, 10.9], [-15.94, 1.52, 10.83], [-15.94, 0.0, 12.85], [-13.95, 4.16, 12.85], [-13.95, 2.85, 14.85], [-15.94, 1.55, 14.85], [-15.94, 0.0, 16.84], [-13.95, 4.16, 16.84], [-13.95, 2.85, 18.83], [-15.94, 1.55, 18.83], [-15.94, 0.0, 20.82], [-13.95, 4.16, 20.82], [-13.95, 2.85, 22.82], [-15.94, 1.55, 22.82], [-15.95, 0.0, 24.83], [-13.95, 4.15, 24.79], [-13.95, 2.81, 26.76], [-15.94, 1.54, 26.85], [-15.97, 5.55, 28.73], [-13.96, 4.06, 28.73], [-9.97, 2.5, 7.31], [-11.96, 1.45, 6.61], [-11.95, 0.02, 8.75], [-9.96, 4.18, 8.92], [-9.96, 2.84, 10.9], [-11.95, 1.52, 10.83], [-11.95, 0.0, 12.85], [-9.96, 4.16, 12.85], [-9.96, 2.85, 14.85], [-11.95, 1.55, 14.85], [-11.95, 0.0, 16.84], [-9.96, 4.16, 16.84], [-9.96, 2.85, 18.83], [-11.95, 1.55, 18.83], [-11.95, 0.0, 20.82], [-9.96, 4.16, 20.82], [-9.96, 2.85, 22.82], [-11.95, 1.55, 22.82], [-11.96, -0.02, 24.81], [-9.96, 4.15, 24.79], [-9.96, 2.81, 26.76], [-11.96, 1.52, 26.83], [-11.96, 5.54, 28.69], [-9.96, 4.06, 28.73], [-5.98, 2.5, 7.31], [-7.97, 1.45, 6.61], [-7.97, 0.02, 8.75], [-5.98, 4.18, 8.92], [-5.97, 2.84, 10.9], [-7.97, 1.52, 10.83], [-7.97, 0.0, 12.85], [-5.98, 4.16, 12.85], [-5.98, 2.85, 14.85], [-7.97, 1.55, 14.85], [-7.97, 0.0, 16.84], [-5.98, 4.16, 16.84], [-5.98, 2.85, 18.83], [-7.97, 1.55, 18.83], [-7.97, 0.0, 20.82], [-5.98, 4.16, 20.82], [-5.98, 2.85, 22.82], [-7.97, 1.55, 22.82], [-7.96, -0.0, 24.82], [-5.97, 4.16, 24.79], [-5.99, 2.88, 26.79], [-7.97, 1.54, 26.85], [-7.94, 5.55, 28.72], [-5.96, 4.06, 28.79], [-2.0, 2.5, 7.31], [-3.99, 1.45, 6.61], [-3.98, 0.02, 8.75], [-1.99, 4.18, 8.92], [-1.99, 2.84, 10.9], [-3.98, 1.52, 10.83], [-3.98, 0.0, 12.85], [-1.99, 4.16, 12.85], [-1.99, 2.85, 14.85], [-3.98, 1.55, 14.85], [-3.98, 0.0, 16.84], [-1.99, 4.16, 16.84], [-1.99, 2.85, 18.83], [-3.98, 1.55, 18.83], [-3.98, 0.0, 20.82], [-1.99, 4.16, 20.82], [-1.99, 2.85, 22.82], [-3.98, 1.55, 22.82], [-3.98, 0.03, 24.85], [-1.99, 4.17, 24.79], [-2.0, 2.95, 26.84], [-3.99, 1.61, 26.85], [-3.99, 5.56, 28.66], [-1.99, 4.1, 28.88], [-17.93, 2.5, 7.31], [-0.0, 1.45, 6.61], [-19.92, 0.02, 8.75], [-17.93, 4.18, 8.92], [-17.93, 2.84, 10.9], [-19.92, 1.52, 10.83], [0.0, 0.0, 12.85], [-17.93, 4.16, 12.85], [-17.93, 2.85, 14.85], [0.0, 1.55, 14.85], [0.0, 0.0, 16.84], [-17.93, 4.16, 16.84], [-17.93, 2.85, 18.83], [0.0, 1.55, 18.83], [0.0, 0.0, 20.82], [-17.93, 4.16, 20.82], [-17.93, 2.85, 22.82], [0.0, 1.55, 22.82], [-0.01, 0.03, 24.85], [-17.94, 4.17, 24.79], [-17.92, 2.9, 26.79], [-0.0, 1.62, 26.85], [-19.93, 5.56, 28.63], [-17.96, 4.06, 28.81], [-18.56, 4.14, 41.34], [-18.55, 2.23, 39.61], [-18.56, 4.14, 37.9], [-0.26, 3.2, 35.02], [-18.53, 2.32, 33.25], [-0.32, 3.18, 31.54], [-1.95, 4.14, 41.34], [-1.95, 2.23, 39.61], [-1.95, 4.14, 37.9], [-3.65, 3.2, 35.01], [-1.95, 2.32, 33.31], [-3.58, 3.18, 31.53], [-0.29, 1.28, 41.34], [-0.29, 5.09, 39.61], [-0.29, 1.29, 37.9], [-1.96, 0.35, 34.96], [-0.3, 5.05, 33.27], [-1.94, 0.38, 31.59], [-5.27, 4.14, 41.34], [-5.27, 2.23, 39.61], [-5.27, 4.14, 37.9], [-7.0, 3.22, 34.91], [-5.3, 2.32, 33.22], [-6.86, 3.17, 31.43], [-3.61, 1.28, 41.34], [-3.61, 5.09, 39.61], [-3.61, 1.29, 37.9], [-5.32, 0.35, 34.88], [-3.6, 5.05, 33.26], [-5.18, 0.37, 31.49], [-8.59, 4.14, 41.34], [-8.59, 2.23, 39.61], [-8.59, 4.14, 37.9], [-10.28, 3.23, 34.82], [-8.61, 2.33, 33.09], [-10.21, 3.19, 31.31], [-6.93, 1.28, 41.34], [-6.93, 5.09, 39.61], [-6.93, 1.29, 37.9], [-8.63, 0.36, 34.75], [-6.9, 5.05, 33.13], [-8.51, 0.37, 31.39], [-11.92, 4.14, 41.34], [-11.91, 2.23, 39.61], [-11.91, 4.14, 37.9], [-13.53, 3.23, 34.83], [-11.91, 2.34, 33.03], [-13.62, 3.18, 31.32], [-10.26, 1.28, 41.34], [-10.25, 5.09, 39.61], [-10.25, 1.29, 37.9], [-11.91, 0.37, 34.69], [-10.24, 5.04, 33.02], [-11.92, 0.37, 31.35], [-15.24, 4.14, 41.34], [-15.23, 2.23, 39.61], [-15.23, 4.14, 37.9], [-16.82, 3.22, 34.93], [-15.22, 2.32, 33.11], [-16.97, 3.17, 31.45], [-13.58, 1.28, 41.34], [-13.57, 5.09, 39.61], [-13.57, 1.29, 37.9], [-15.19, 0.36, 34.77], [-13.59, 5.04, 33.03], [-15.32, 0.37, 31.4], [-16.9, 1.28, 41.34], [-16.89, 5.09, 39.61], [-16.9, 1.29, 37.9], [-18.51, 0.35, 34.9], [-16.93, 5.05, 33.15], [-18.63, 0.37, 31.51]], "largest_force_eV_per_A": 0.078}, "run_times": ["structure search with the learned potential PET-MAD and D3 (192 atoms): 336 s on 16 vCPUs (AMD EPYC).", "r²SCAN+rVV10 potentials and edges of a bulk crystal in our DFT code (4 atoms): 5 s on 16 vCPUs (AMD EPYC).", "HSE06 band edges of a bulk crystal in our DFT code (4 atoms): 8 s on 16 vCPUs (AMD EPYC).", "r²SCAN+rVV10 relaxation of a slab in our DFT code, 5 runs (72 to 192 atoms): 67 to 2,422 s each on 16 vCPUs (AMD EPYC).", "r²SCAN+rVV10 single point of a slab in our DFT code, 2 runs (192 atoms): 331 to 356 s each on 60 vCPUs (Intel Xeon).", "r²SCAN+rVV10 single point of a slab in our DFT code, 3 runs (72 to 120 atoms): 104 to 190 s each on 16 vCPUs (AMD EPYC)."]}